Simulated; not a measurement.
{"material": "Pm-3m RuAl(110) on Fm-3m PbSe(100)", "family": "metals on semiconductors and insulators", "design": {"substrate": "PbSe", "film": "RuAl", "fit": 1}, "method": "One abrupt interface between two stoichiometric slabs in vacuum, at 0 K, with the film strained to the substrate. Indices are on the axes of each space group's standard setting. Each crystal was relaxed beforehand in r²SCAN+rVV10 in VASP. The learned potential PET-MAD ranked its faces and endings, and with D3 chose the arrangement, and but for magnetic metals and some other magnets set the film's thinning and inner displacements and each slab's far face, which DFT holds as they are. r²SCAN+rVV10 in our DFT code (PAW, 480 eV, dipole correction) relaxed up to 6 Å on each side of the interface, and the same atoms of each slab alone, for up to three pairs of endings. The values are those of the pair with the highest work of separation less the cost of its two cuts, which is the potential's less what the bare slabs gain in DFT. Band edges are those of the unstrained bulk crystals in HSE06, plus any spin–orbit shift, lined up by the atoms' potentials in each slab's middle, and followed to the interface along any field there. The spin–orbit shifts of PbSe are HSE06's own, on that build. They're how far the whole zone's edges move, against the mean potential, when the coupling is turned on.", "check_against_measurements": {"summary": "The barriers were compared with published measurements on 249 pairs, whatever face was measured and with a pair's two barriers related by its measured gap, and were 0.45 eV off for electrons and 0.53 for holes (root mean square), with the largest misses on wide gaps. Their differences between two substrates under one metal beat predicting none, though for electrons only narrowly without the gaps of over 5 eV, but those between two metals on one substrate didn't: they were 0.44 eV off against 0.38, though 70% of those measured at 0.2 eV or more had the right sign. The works were compared with those of 62 pairs, mostly from liquid drops on ceramics or glass and then raised by 28% (the median by which the solid metals' calculated surface energies exceed their liquids' measured surface tensions), and were 0.76 J/m² too high on average, most of all on nitrides, SiC and diamond, and their differences were worse than predicting none (1.04 against 0.54 J/m²). The dipole is unchecked. Where two metals' barriers were calculated to differ by 0.65 eV or more, the measured difference was typically a third of that, so a ranking of metals is the calculation's, and may not hold in real contacts. The 25 electron barriers that were calculated at 0.6 eV or less, with 1.5 eV or more for holes, were 0.5 eV too low on average. About a fifth of the library was added after this comparison: most of its magnets, ordered alloys and semimetals, every crystal of over 24 atoms, and those with Pr, Nd or a noble gas. Eleven electron barriers with those metals, seven of them Cr's, were then 0.77 eV off, or 0.43 without Cr on BN, which was 2.2 eV too low. Three more were stopped unfinished.", "properties": {"electron barrier": {"bar": "missed, with an error in a change of substrate of 0.63 eV, against a bar of 0.40 and 1.31 for predicting no change", "least_change_taken_as_resolved": "0.65 eV"}, "hole barrier": {"bar": "missed, with an error in a change of substrate of 0.80 eV, against a bar of 0.40 and 1.71 for predicting no change", "least_change_taken_as_resolved": "0.8 eV"}}, "failed": {"a barrier's change between two metals on one substrate": "an error of 0.44 eV, against a bar of 0.40 and 0.38 for predicting no change", "work of separation": "an error in a change of 1.04 J/m², against a bar of 0.45 and 0.54 for predicting no change"}}, "known_limit": "Against measurements of liquid metals on crystals with a gap, this method's works of separation did worse than predicting no change. They are those of ideal, clean faces, and can be many times the measured ones, above all on diamond, SiC and nitrides. Our DFT code often warns that a k-mesh, which is shifted off Γ, lacks the crystal's symmetry. For 107 bulk crystals with that warning, the HSE06 gaps were within 0.1 eV of VASP's. Its effect on the slabs is untested.", "warnings": ["Nothing tests how far the two crystals would react in time, or whether this interface could be grown. Other faces, endings or oxygen contents can give very different values."], "caution": "Some of these results are doubtful; see the notes after them.", "substrate": {"formula": "PbSe", "space_group": "Fm-3m", "lattice_lengths_A": [6.145, 6.145, 6.145], "face": "(100)", "cells_in_the_ending": 1, "outer_planes_before_relaxing": "PbSe, PbSe at 3.1 Å", "on_the_relaxed_bare_face": "each element's outermost atom lies at a depth of 0.0 Å for Se and 0.0 Å for Pb", "hse06_gap_eV": 0.15, "r2scan_rvv10_gap_without_spin_orbit_coupling_eV": 0.57, "spin_orbit_coupling_included": true, "bare_ionisation_energy_eV": 4.46, "bare_electron_affinity_eV": 4.3}, "film": {"formula": "RuAl", "space_group": "Pm-3m", "lattice_lengths_A": [2.979, 2.979, 2.979], "face": "(110)", "cells_in_the_ending": 1, "outer_planes_before_relaxing": "RuAl, RuAl at 2.1 Å", "on_the_relaxed_bare_face": "each element's outermost atom lies at a depth of 0.0 Å for Al and 0.0 Å for Ru", "note": "The lattice lengths are the unstrained crystal's, and the bare levels the strained film's.", "bare_work_function_eV": 4.8}, "fit": "3 cells of RuAl(110) on 2 of PbSe(100), with [1-10] along [011], in 37.8 Å² and 68 atoms; the film is strained by +3.1% and −2.8% in the plane and +0.5% along its normal", "values": {"electron_barrier_eV": null, "hole_barrier_eV": null, "work_of_separation_J_per_m2": 1.66, "shortest_distance_across_A": 2.48, "interface_dipole_eV": null}, "standard_errors": {"electron_barrier_eV": null, "hole_barrier_eV": null, "interface_dipole_eV": null}, "definitions": {"electron_barrier_eV": "The substrate's conduction edge less the Fermi level.", "hole_barrier_eV": "The Fermi level less the substrate's valence edge.", "work_of_separation_J_per_m2": "The energy to part the interface into two relaxed slabs, with the film still strained.", "shortest_distance_across_A": "The shortest distance between an atom of the substrate and one of the film.", "interface_dipole_eV": "How far joining raises the film's levels against the substrate's, from where a common vacuum level puts them.", "standard_errors": "Rough allowances for tied endings, a field in a slab, charge in r²SCAN's bands or a semimetal's gap on the k-mesh. They aren't statistical, and leave out the method's own error."}, "search": ["the learned potential PET-MAD, with D3's dispersion, relaxed 32 placings, and has a work of separation of 1.75 J/m² for this one", "PbSe ends, before relaxing and in one cell of its face, in PbSe, PbSe at 3.1 Å", "RuAl ends, before relaxing and in one cell of its face, in RuAl, RuAl at 2.1 Å"], "other_endings": [], "bonding": "shortest distance across 2.48 Å (Al–Se, the film's atom first); contacts within 1.17 times their covalent radii and 0.7 Å of both atoms' shortest: Al–Se 2.6 per nm² at 2.48 Å, Ru–Se 7.9 per nm² at 2.53–2.61 Å, Ru–Pb 5.3 per nm² at 2.86 Å, Al–Pb 5.3 per nm² at 3.05–3.06 Å", "structure": {"cell_A": [[4.345, 0.0, 0.0], [0.0, 8.69, 0.0], [0.0, 0.0, 48.0]], "symbols": "Pb Se Pb Se Pb Se Pb Se Pb Se Pb Se Pb Se Pb Se Pb Se Pb Se Pb Se Pb Se Pb Se Pb Se Pb Se Pb Se Ru Al Ru Al Ru Al Ru Al Ru Al Ru Al Ru Al Ru Al Ru Al Ru Al Ru Al Ru Al Ru Al Ru Al Ru Al Ru Al Ru Al Ru Al", "substrate_atoms": 32, "positions_from_the_learned_potential_A": [[2.17, 2.17, 6.67], [4.34, 8.68, 6.65], [4.34, 8.69, 9.54], [2.17, 2.17, 9.55], [2.17, 2.17, 12.75], [0.0, 0.0, 12.75], [0.0, 0.0, 15.83], [2.17, 2.17, 15.83], [2.17, 2.17, 18.9], [0.0, 0.0, 18.9], [0.0, 0.0, 21.97], [2.17, 2.17, 21.97], [2.15, 2.09, 24.94], [4.34, 0.05, 24.92], [3.98, 7.99, 28.3], [2.05, 1.59, 28.81], [2.17, 6.52, 6.67], [4.34, 4.34, 6.65], [4.34, 4.34, 9.54], [2.17, 6.51, 9.55], [2.17, 6.52, 12.75], [0.0, 4.35, 12.75], [0.0, 4.35, 15.83], [2.17, 6.52, 15.83], [2.17, 6.52, 18.9], [0.0, 4.35, 18.9], [0.0, 4.35, 21.97], [2.17, 6.52, 21.97], [2.16, 6.42, 24.99], [4.34, 4.38, 24.89], [3.98, 3.86, 28.29], [1.97, 5.92, 28.3], [0.64, 3.04, 41.35], [2.81, 4.49, 41.35], [2.81, 3.04, 39.26], [0.64, 4.48, 39.28], [0.64, 3.04, 37.18], [2.81, 4.49, 37.16], [2.81, 3.04, 35.06], [0.64, 4.48, 35.08], [0.63, 3.04, 32.99], [2.81, 4.5, 32.92], [2.83, 3.01, 30.79], [0.67, 4.49, 30.98], [0.64, 5.93, 41.35], [2.81, 7.38, 41.35], [2.81, 5.93, 39.26], [0.64, 7.38, 39.28], [0.64, 5.93, 37.18], [2.81, 7.38, 37.16], [2.81, 5.93, 35.05], [0.64, 7.38, 35.08], [0.63, 5.93, 32.99], [2.81, 7.37, 32.92], [2.84, 5.93, 30.69], [0.67, 7.37, 30.99], [0.64, 0.14, 41.35], [2.81, 1.59, 41.35], [2.81, 0.14, 39.26], [0.64, 1.59, 39.28], [0.64, 0.14, 37.18], [2.81, 1.59, 37.16], [2.81, 0.14, 35.06], [0.64, 1.59, 35.08], [0.63, 0.14, 32.99], [2.8, 1.59, 32.94], [2.84, 0.17, 30.79], [0.61, 1.59, 30.94]], "relaxed_positions_A": [[2.17, 2.17, 6.67], [4.34, 8.68, 6.65], [4.34, 8.69, 9.54], [2.17, 2.17, 9.55], [2.17, 2.17, 12.75], [0.0, 0.0, 12.75], [0.0, 0.0, 15.83], [2.17, 2.17, 15.83], [2.17, 2.17, 18.9], [0.0, 0.0, 18.9], [0.0, 0.0, 21.97], [2.17, 2.17, 21.97], [2.15, 2.13, 24.92], [4.41, 0.07, 24.91], [3.75, 7.92, 28.24], [1.92, 1.54, 28.85], [2.17, 6.52, 6.67], [4.34, 4.34, 6.65], [4.34, 4.34, 9.54], [2.17, 6.51, 9.55], [2.17, 6.52, 12.75], [0.0, 4.35, 12.75], [0.0, 4.35, 15.83], [2.17, 6.52, 15.83], [2.17, 6.52, 18.9], [0.0, 4.35, 18.9], [0.0, 4.35, 21.97], [2.17, 6.52, 21.97], [2.15, 6.47, 24.93], [4.4, 4.41, 24.88], [3.79, 3.77, 28.22], [1.75, 5.84, 28.41], [0.64, 3.02, 41.36], [2.81, 4.46, 41.36], [2.81, 3.01, 39.27], [0.64, 4.46, 39.29], [0.64, 3.02, 37.19], [2.81, 4.46, 37.17], [2.81, 3.02, 35.06], [0.64, 4.47, 35.08], [0.64, 3.01, 32.99], [2.82, 4.47, 32.91], [2.85, 3.0, 30.81], [0.66, 4.45, 30.95], [0.64, 5.91, 41.36], [2.81, 7.36, 41.36], [2.81, 5.91, 39.27], [0.64, 7.36, 39.29], [0.64, 5.91, 37.19], [2.81, 7.36, 37.17], [2.8, 5.91, 35.05], [0.64, 7.36, 35.08], [0.64, 5.91, 32.98], [2.82, 7.35, 32.91], [2.82, 5.9, 30.7], [0.67, 7.37, 30.96], [0.64, 0.12, 41.36], [2.81, 1.57, 41.36], [2.81, 0.12, 39.27], [0.64, 1.57, 39.29], [0.64, 0.12, 37.19], [2.81, 1.57, 37.17], [2.81, 0.11, 35.06], [0.64, 1.57, 35.09], [0.64, 0.12, 32.99], [2.82, 1.56, 32.94], [2.86, 0.12, 30.8], [0.6, 1.56, 30.95]], "largest_force_eV_per_A": 0.06}, "notes_on_the_results": {"warnings": ["Spin–orbit coupling may close or invert PbSe's gap, so its edges may be out by a few tenths of an eV.", "The comparison with measurements had no search of the whole zone, and took every spin–orbit shift from r²SCAN, so it doesn't test how the edges of PbSe are found here."], "why_null": "Values of electron_barrier_eV, hole_barrier_eV and interface_dipole_eV that aren't known to be sound are left out."}, "run_times": ["structure search with the learned potential PET-MAD and D3 (68 atoms): 86 s on 16 vCPUs (Intel Xeon).", "r²SCAN+rVV10 potentials and edges of a bulk crystal in our DFT code (2 atoms): 4 s on 16 vCPUs (AMD EPYC).", "HSE06 band edges of a bulk crystal in our DFT code (2 atoms): 6 s on 16 vCPUs (AMD EPYC).", "r²SCAN+rVV10 relaxation of a slab in our DFT code, 3 runs (32 to 68 atoms): 33 to 111 s each on 16 vCPUs (AMD EPYC, Intel Xeon).", "r²SCAN+rVV10 single point of a slab in our DFT code, 3 runs (32 to 68 atoms): 27 to 185 s each on 16 vCPUs (AMD EPYC, Intel Xeon).", "HSE06 band edges of PbSe, at listed points and over the zone, in our DFT code (2 atoms): 9 s on 16 vCPUs (Intel Xeon).", "HSE06 band edges of PbSe over the zone, without and with spin–orbit coupling, each started from r²SCAN, in our DFT code (2 atoms): 41 s on 16 vCPUs (Intel Xeon)."]}